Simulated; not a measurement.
{"series": "OH replaced by X (3.1 per nm²), on a rearranged form of amorphous Ta₂O₅ with OH", "what_changes": "the halogen X", "about": "These values are gathered from the members' own records, and the series may have further members that aren't given here. A pair of members is compared in the methods that have both. The methods disagree on it if two put it in opposite orders, each by more than any stated margin, and it's otherwise too close to tell if one is within that margin. Signs are counted likewise. A percentage is null where the mean size is within the margin. Agreement between methods doesn't show that they're right.", "quantities": [{"quantity": "the mean energy of OH(surface) + HX(g) → X(surface) + H₂O(g), in eV", "methods_and_checks": ["r²SCAN+rVV10, on the lowest structures that a search on learned potentials and DFT's relaxations found. A mean or a change counts from the starting surface. RPBE, rev-vdW-DF2 and HSE06 are single points on the r²SCAN+rVV10 structures and lattice, and of those only rev-vdW-DF2 has dispersion. The cell keeps the untreated lattice, so a modified layer can be strained. Energies have no zero-point, thermal or spin–orbit terms, and none is a barrier. These values haven't been checked against measurements. The starting surface is a rearranged form, which a search with nothing added found below the surface as it was first made."], "members": [{"member": "F", "note": "Back bonds broken in the cell, besides those of the atoms that were exchanged: 0. Added atoms that lie beneath a neighbour: 1.", "r²SCAN+rVV10": -0.42, "RPBE": -0.54, "rev-vdW-DF2": -0.4, "HSE06": -0.46}, {"member": "Cl", "note": "Back bonds broken in the cell, besides those of the atoms that were exchanged: 0. Added atoms that lie beneath a neighbour: 1.", "r²SCAN+rVV10": -0.13, "RPBE": -0.07, "rev-vdW-DF2": -0.12, "HSE06": -0.11}, {"member": "Br", "note": "Back bonds broken in the cell, besides those of the atoms that were exchanged: 1. Added atoms that lie beneath a neighbour: 1. Atoms other than H, N, O, S and halogens that lie over 1.2 Å from the starting places that they best match: 1 Ta (up to 1.4 Å). New bonds among the surface's own atoms: 2 Ta–O. New bonds to the starting surface's terminal groups aren't counted, though those can take part. The starting surface had 1 H₂O more.", "r²SCAN+rVV10": -0.14, "RPBE": -0.12, "rev-vdW-DF2": -0.13, "HSE06": -0.13}], "agreement": {"margin": 0.03, "all methods": {"on_each_member's_sign": {"agree": 3, "disagree": 0}, "on_each_pair's_order": {"agree": 2, "disagree": 0, "too_close_to_tell": 1}}, "RPBE against r²SCAN+rVV10": {"on_each_member's_sign": {"agree": 3, "disagree": 0}, "on_each_pair's_order": {"agree": 2, "disagree": 0, "too_close_to_tell": 1}, "mean_difference": -0.0133, "mean_absolute_difference_as_percent_of_the_mean_size": 29.0, "mean_absolute_difference_in_changes_between_members_as_percent_of_their_mean_size": 62.1}, "rev-vdW-DF2 against r²SCAN+rVV10": {"on_each_member's_sign": {"agree": 3, "disagree": 0}, "on_each_pair's_order": {"agree": 2, "disagree": 0, "too_close_to_tell": 1}, "mean_difference": 0.0133, "mean_absolute_difference_as_percent_of_the_mean_size": 5.8, "mean_absolute_difference_in_changes_between_members_as_percent_of_their_mean_size": 3.4}, "HSE06 against r²SCAN+rVV10": {"on_each_member's_sign": {"agree": 3, "disagree": 0}, "on_each_pair's_order": {"agree": 2, "disagree": 0, "too_close_to_tell": 1}, "mean_difference": -0.00333, "mean_absolute_difference_as_percent_of_the_mean_size": 10.1, "mean_absolute_difference_in_changes_between_members_as_percent_of_their_mean_size": 20.7}}}, {"quantity": "the rise of the vacuum level over the slab's inside, in eV", "methods_and_checks": ["r²SCAN+rVV10, on the lowest structures that a search on learned potentials and DFT's relaxations found. A mean or a change counts from the starting surface. RPBE, rev-vdW-DF2 and HSE06 are single points on the r²SCAN+rVV10 structures and lattice, and of those only rev-vdW-DF2 has dispersion. The cell keeps the untreated lattice, so a modified layer can be strained. Energies have no zero-point, thermal or spin–orbit terms, and none is a barrier. These values haven't been checked against measurements. The starting surface is a rearranged form, which a search with nothing added found below the surface as it was first made. A rebuilt layer's shift of levels depends on the structure that its search ended in, which all the methods share. In 76 such layers a second search moved it by a mean 22% (0.24 eV) in r²SCAN+rVV10, and by up to 2 eV, with a change of sign. It moved 78 plain overlayers' shifts by a mean 4%, and seven of those by 0.05 to 0.5 eV."], "members": [{"member": "F", "r²SCAN+rVV10": 0.73, "RPBE": 0.7, "rev-vdW-DF2": 0.72, "HSE06": 0.73}, {"member": "Cl", "r²SCAN+rVV10": 0.94, "RPBE": 0.94, "rev-vdW-DF2": 0.9, "HSE06": 0.92}, {"member": "Br", "r²SCAN+rVV10": 0.74, "RPBE": 0.73, "rev-vdW-DF2": 0.68, "HSE06": 0.76}], "agreement": {"margin": 0.03, "all methods": {"on_each_member's_sign": {"agree": 3, "disagree": 0}, "on_each_pair's_order": {"agree": 2, "disagree": 0, "too_close_to_tell": 1}}, "RPBE against r²SCAN+rVV10": {"on_each_member's_sign": {"agree": 3, "disagree": 0}, "on_each_pair's_order": {"agree": 2, "disagree": 0, "too_close_to_tell": 1}, "mean_difference": -0.0133, "mean_absolute_difference_as_percent_of_the_mean_size": 1.7, "mean_absolute_difference_in_changes_between_members_as_percent_of_their_mean_size": 14.3}, "rev-vdW-DF2 against r²SCAN+rVV10": {"on_each_member's_sign": {"agree": 3, "disagree": 0}, "on_each_pair's_order": {"agree": 2, "disagree": 0, "too_close_to_tell": 1}, "mean_difference": -0.0367, "mean_absolute_difference_as_percent_of_the_mean_size": 4.6, "mean_absolute_difference_in_changes_between_members_as_percent_of_their_mean_size": 23.8}, "HSE06 against r²SCAN+rVV10": {"on_each_member's_sign": {"agree": 3, "disagree": 0}, "on_each_pair's_order": {"agree": 2, "disagree": 0, "too_close_to_tell": 1}, "mean_difference": 0.0, "mean_absolute_difference_as_percent_of_the_mean_size": 1.7, "mean_absolute_difference_in_changes_between_members_as_percent_of_their_mean_size": 19.0}}}]}